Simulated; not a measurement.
{"property": "nucleation of a metal on a surface: a small cluster, flat against heaped", "metal": "Mg", "atoms": 5, "substrate": "Mo(110)", "series": ["Mg clusters on Mo(110), by the number of atoms", "Clusters of 5 atoms on Mo(110), by the metal", "Clusters of 5 Mg atoms, by the substrate"], "slab": "The slab was cut from the bulk crystal, and its lowest 48 atoms are held. Its cell has 96 atoms.", "method": "Plane-wave PAW DFT, with a dipole correction, a 3×3 k-mesh and 0.15 eV of Gaussian smearing, from which the energies are extrapolated to none. r²SCAN+rVV10 (cutoff 450 eV) chose the structures. RPBE (420 eV) and PBEsol (420 eV) relaxed those again wherever they give a value, with no wider search. Each of these has its own lattice constant. In the DFT code each final energy had a search for lower electronic states with collinear spins, which doesn't try every magnetic order. There is no spin–orbit, zero-point or thermal term, and no vibrations were calculated. The free atom is in each method's lowest state, which needn't be the real atom's.", "search": "The learned potentials PET-MAD-S v1.6.0 and PET-OMat-S v1.0.0 (with D3) relaxed 200 random, grown and altered starts, and any that split or came within 4.3 Å of its periodic image was dropped. r²SCAN+rVV10 at 450 eV on a 2×2 k-mesh shifted off Γ began to relax 16 of their low structures, and went on with 6, of which 3 had the full settings. A potential also chose some of the relaxations' steps, but every structure here ends on DFT's own forces (at most 0.06 eV/Å, or 0.08 in the other relaxed methods).", "definitions": "A cluster is heaped if an atom sits on top of others, or stands over 1.2 Å above one and clearly further from the slab, so an upright one counts. Any other is called flat, and can be tilted, puckered or even three-dimensional. Either may be a saddle. One under which a bond of the slab has parted counts apart, as reacted. Reactions, alloying and defects weren't searched for. But for their difference, the energies are of the lower of flat and heaped, and a positive binding is a gain.", "known_errors": "This method missed our own marks against measurements. In r²SCAN+rVV10, dimers' binding on metals had a median error of 47% (0.09 eV; always guessing the measured median gives 34%), too strong in 6 of 14, with the right sign in 10 of 11 changes over 0.1 eV. Lone atoms' binding, nearly all on metals, had a median error of 26% (0.53 eV; always guessing the measured median gives 15%), too strong in 21 of 26, with the right sign in 48 of 62 changes over 0.1 eV. Whether the flat cluster of six is the lower gave the observed wetting in 50 of 59 pairs, and wrongly said 'wets' in 9 and 'does not wet' in 0, while guessing that metals alone are wetted gets 50. No nitride, silica or passivated face was among these. A search of twice the effort from another seed, on 25 random pairs of this sort, ended over 0.1 eV lower for 8 of 129 structures and as much higher for 1 (by at most 1.2 eV, or 11% of that one's binding against free atoms). It found 6 forms that the first hadn't, and missed 3. With a denser mesh (and a metal one layer thicker) or a wider sheet, the binding per atom of 12 clusters of four against free atoms moved by at most 0.09 eV (2%). Heaped less flat moved by at most 0.11 eV (10% of its mean size), but for one case whose new search missed the lowest heap, by 2.0 eV.", "doubts": ["Some of these results are doubtful; see the notes after them."], "energies_eV": {"heaped less flat, for the whole cluster (positive if flat is lower)": {"r²SCAN+rVV10": 1.49, "RPBE": 1.16, "PBEsol": 1.41}, "binding per atom, against lone adatoms": {"r²SCAN+rVV10": 0.11, "RPBE": 0.12, "PBEsol": 0.11}, "binding of the last atom, against a lone adatom": {"r²SCAN+rVV10": 0.21, "RPBE": 0.2, "PBEsol": 0.19}, "energy per atom over the bulk metal": {"r²SCAN+rVV10": -0.61, "RPBE": -0.48, "PBEsol": -0.61}, "binding per atom, against free atoms": {"r²SCAN+rVV10": 2.43, "RPBE": 1.81, "PBEsol": 2.32}, "binding against two clusters, of 3 and 2 atoms": {"r²SCAN+rVV10": 0.27, "RPBE": 0.25, "PBEsol": 0.23}}, "agreement_on_the_sign": {"heaped less flat, for the whole cluster (positive if flat is lower)": "all 3 methods agree", "binding per atom, against lone adatoms": "all 3 methods agree"}, "structures_in_r²SCAN+rVV10": {"surface_cell_ang": [[10.89, -7.7], [7.26, 10.27]], "flat": {"shape": "planar", "raised_atoms": 0, "distances_between_neighbours_ang": [3.1, 3.1, 3.1, 3.1, 3.19, 3.27, 3.27], "each_atom's_nearest_in_the_slab_ang": ["Mo 2.81, Mo 2.82, Mo 3.02", "Mo 2.81, Mo 2.82, Mo 3.02", "Mo 2.76, Mo 2.79, Mo 3.12", "Mo 2.76, Mo 2.80, Mo 3.12", "Mo 2.82, Mo 2.82, Mo 3.16"], "heights_over_the_clean_slab's_highest_atom_but_H_ang": [2.32, 2.32, 2.28, 2.28, 2.37], "largest_move_of_a_slab_atom_but_H_ang": 0.07, "bader_charge_e": 5.44, "atoms'_Hirshfeld_moments_muB": [0.0, 0.0, 0.0, 0.0, 0.0], "moment_of_the_cell_muB": 0.0, "work_function_eV": 3.79, "binding_within_the_cluster_lifted_off_and_frozen_eV": 1.38, "binding_of_that_frozen_cluster_to_the_slab_eV": 10.76, "distance_to_its_periodic_image_ang": 6.0, "atoms_from_its_middle_ang": ["Mg -0.37 2.21 0.01", "Mg -2.21 -0.39 0.01", "Mg -1.05 -3.26 -0.04", "Mg 2.73 2.08 -0.03", "Mg 0.89 -0.63 0.05"], "nearest_slab_atoms_ang": ["Mo -1.97 -4.45 -2.36", "Mo 3.53 3.34 -2.36", "Mo -0.15 -1.84 -2.27", "Mo 1.69 0.76 -2.27", "Mo -2.89 -1.88 -2.28", "Mo 0.81 3.35 -2.28", "Mo -1.05 0.74 -2.30", "Mo -3.79 0.74 -2.31", "Mo -1.96 3.33 -2.31", "Mo 4.41 0.73 -2.29", "Mo 0.78 -4.40 -2.29", "Mo 2.60 -1.84 -2.30"]}, "heaped": {"shape": "three-dimensional", "raised_atoms": 1, "distances_between_neighbours_ang": [2.95, 2.95, 3.13, 3.13, 3.13, 3.13, 3.25, 3.26, 3.89], "each_atom's_nearest_in_the_slab_ang": ["Mo 2.71, Mo 2.97", "Mo 4.46", "Mo 2.71, Mo 2.97", "Mo 2.85, Mo 2.85, Mo 3.06", "Mo 2.85, Mo 2.85, Mo 3.06"], "heights_over_the_clean_slab's_highest_atom_but_H_ang": [2.31, 4.52, 2.31, 2.39, 2.39], "largest_move_of_a_slab_atom_but_H_ang": 0.11, "bader_charge_e": 3.86, "atoms'_Hirshfeld_moments_muB": [0.0, 0.0, 0.0, 0.0, 0.0], "moment_of_the_cell_muB": 0.0, "work_function_eV": 3.86, "binding_within_the_cluster_lifted_off_and_frozen_eV": 1.75, "binding_of_that_frozen_cluster_to_the_slab_eV": 8.9, "distance_to_its_periodic_image_ang": 8.4, "atoms_from_its_middle_ang": ["Mg 1.12 1.59 -0.47", "Mg 0.00 0.00 1.74", "Mg -1.12 -1.59 -0.47", "Mg -2.00 1.42 -0.40", "Mg 2.01 -1.42 -0.40"], "nearest_slab_atoms_ang": ["Mo -1.86 -2.63 -2.86", "Mo 1.86 2.63 -2.86", "Mo -2.74 -0.04 -2.72", "Mo 0.87 -2.60 -2.72", "Mo -0.87 2.60 -2.72", "Mo 2.74 0.05 -2.72", "Mo 0.00 0.00 -2.72", "Mo 3.61 -2.55 -2.74", "Mo -3.61 2.56 -2.74"]}}, "lone_adatom": {"binding_against_the_free_atom_eV": {"r²SCAN+rVV10": 2.31, "RPBE": 1.69, "PBEsol": 2.21}, "in_r²SCAN+rVV10": {"each_atom's_nearest_in_the_slab_ang": ["Mo 2.78, Mo 2.78, Mo 3.12, Mo 3.14"], "heights_over_the_clean_slab's_highest_atom_but_H_ang": [2.25], "largest_move_of_a_slab_atom_but_H_ang": 0.04, "bader_charge_e": 1.08, "atoms'_Hirshfeld_moments_muB": [0.0], "moment_of_the_cell_muB": 0.0, "work_function_eV": 4.32}}, "free_atom's_unpaired_electrons": {"r²SCAN+rVV10": 0.0, "RPBE": 0.0, "PBEsol": 0.0}, "bulk_metal_cohesive_energy_eV": {"r²SCAN+rVV10": 1.82, "RPBE": 1.33, "PBEsol": 1.72}, "clean_slab_in_r²SCAN+rVV10": {"work_function_eV": 4.75}, "other_runs": "Those of the lone adatom, the clean slab and the other references are in this pair's record of two atoms, and each smaller cluster's in its own.", "notes_on_the_results": {"doubts": ["With 4 Mg a learned potential gave a lower structure that came too near its periodic image, such as an endless chain, so a larger cell may hold a lower and longer shape."]}, "run_times": ["search for a cluster's structures on the learned potential PET-MAD-S v1.6.0 (101 atoms): 256 s on 8 vCPUs (Intel Xeon).", "search for a cluster's structures on the learned potential PET-OMat-S v1.0.0 (101 atoms): 343 s on 8 vCPUs (AMD EPYC).", "r²SCAN+rVV10 points of a first look at a cluster (first steps chosen on PET-MAD-S v1.6.0, corrected to them), in the DFT code, 7 runs (101 atoms): 18 to 22 s each on one H100.", "r²SCAN+rVV10 points of a first look at a cluster (first steps chosen on PET-OMat-S v1.0.0, corrected to them), in the DFT code, 9 runs (101 atoms): 18 to 22 s each on one H100.", "r²SCAN+rVV10 points that relax a cluster (first steps chosen on PET-MAD-S v1.6.0, corrected to them), in the DFT code, 2 runs (101 atoms): 16 to 30 s each on one H100.", "r²SCAN+rVV10 points that relax a cluster, with the search for lower states (first steps chosen on PET-OMat-S v1.0.0, corrected to them), in the DFT code, 3 runs (101 atoms): 51 to 110 s each on one H100.", "RPBE points that relax a cluster, with the search for lower states (first steps chosen on PET-OMat-S v1.0.0, corrected to them), in the DFT code, 2 runs (101 atoms): 30 s each on one H100.", "PBEsol points that relax a cluster, with the search for lower states (first steps chosen on PET-OMat-S v1.0.0, corrected to them), in the DFT code, 2 runs (101 atoms): 30 to 32 s each on one H100.", "r²SCAN+rVV10 single points of a cluster lifted off its slab, with the search for lower states, in the DFT code, 2 runs (5 atoms): 12 to 13 s each on one H100."]}